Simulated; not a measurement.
{"material": "P-6m2 LiPd(10-10) on C2/m Ga₂O₃(100)", "family": "metals on semiconductors and insulators", "design": {"substrate": "Ga2O3", "film": "LiPd", "fit": 1}, "method": "One abrupt interface between two stoichiometric slabs in vacuum, at 0 K, with the film strained to the substrate. Indices are on the axes of each space group's standard setting. Each crystal was relaxed beforehand in r²SCAN+rVV10 in VASP. The learned potential PET-MAD ranked its faces and endings, and with D3 chose the arrangement, and but for magnetic metals and some other magnets set the film's thinning and inner displacements and each slab's far face, which DFT holds as they are. r²SCAN+rVV10 in our DFT code (PAW, 480 eV, dipole correction) relaxed up to 6 Å on each side of the interface, and the same atoms of each slab alone, for up to three pairs of endings. The values are those of the pair with the highest work of separation less the cost of its two cuts, which is the potential's less what the bare slabs gain in DFT. Band edges are those of the unstrained bulk crystals in HSE06, plus any spin–orbit shift from r²SCAN in VASP, lined up by the atoms' potentials in each slab's middle, and followed to the interface along any field there.", "check_against_measurements": {"summary": "The barriers were compared with published measurements on 249 pairs, whatever face was measured and with a pair's two barriers related by its measured gap, and were 0.45 eV off for electrons and 0.53 for holes (root mean square), with the largest misses on wide gaps. Their differences between two substrates under one metal beat predicting none, though for electrons only narrowly without the gaps of over 5 eV, but those between two metals on one substrate didn't: they were 0.44 eV off against 0.38, though 70% of those measured at 0.2 eV or more had the right sign. The works were compared with those of 62 pairs, mostly from liquid drops on ceramics or glass and then raised by 28% (the median by which the solid metals' calculated surface energies exceed their liquids' measured surface tensions), and were 0.76 J/m² too high on average, most of all on nitrides, SiC and diamond, and their differences were worse than predicting none (1.04 against 0.54 J/m²). The dipole is unchecked. Where two metals' barriers were calculated to differ by 0.65 eV or more, the measured difference was typically a third of that, so a ranking of metals is the calculation's, and may not hold in real contacts. The 25 electron barriers that were calculated at 0.6 eV or less, with 1.5 eV or more for holes, were 0.5 eV too low on average. About a fifth of the library was added after this comparison: most of its magnets, ordered alloys and semimetals, every crystal of over 24 atoms, and those with Pr, Nd or a noble gas. Eleven electron barriers with those metals, seven of them Cr's, were then 0.77 eV off, or 0.43 without Cr on BN, which was 2.2 eV too low. Three more were stopped unfinished.", "properties": {"electron barrier": {"bar": "missed, with an error in a change of substrate of 0.63 eV, against a bar of 0.40 and 1.31 for predicting no change", "least_change_taken_as_resolved": "0.65 eV"}, "hole barrier": {"bar": "missed, with an error in a change of substrate of 0.80 eV, against a bar of 0.40 and 1.71 for predicting no change", "least_change_taken_as_resolved": "0.8 eV"}}, "failed": {"a barrier's change between two metals on one substrate": "an error of 0.44 eV, against a bar of 0.40 and 0.38 for predicting no change", "work of separation": "an error in a change of 1.04 J/m², against a bar of 0.45 and 0.54 for predicting no change"}}, "known_limit": "Against measurements of liquid metals on crystals with a gap, this method's works of separation did worse than predicting no change. They are those of ideal, clean faces, and can be many times the measured ones, above all on diamond, SiC and nitrides. Our DFT code often warns that a k-mesh, which is shifted off Γ, lacks the crystal's symmetry. For 107 bulk crystals with that warning, the HSE06 gaps were within 0.1 eV of VASP's. Its effect on the slabs is untested.", "warnings": ["Nothing tests how far the two crystals would react in time, or whether this interface could be grown. Other faces, endings or oxygen contents can give very different values."], "caution": "Some of these results are doubtful; see the notes after them.", "substrate": {"formula": "Ga2O3", "space_group": "C2/m", "lattice_lengths_A": [12.235, 3.04, 5.807], "face": "(100)", "cells_in_the_ending": 1, "outer_planes_before_relaxing": "GaO₂, Ga at 1.0 Å, O₂ at 2.1 Å", "on_the_relaxed_bare_face": "each element's outermost atom lies at a depth of 0.0 Å for O and 0.3 Å for Ga", "hse06_gap_eV": 4.17, "r2scan_rvv10_gap_without_spin_orbit_coupling_eV": 2.97, "spin_orbit_coupling_included": true, "bare_ionisation_energy_eV": 8.14, "bare_electron_affinity_eV": 3.97}, "film": {"formula": "LiPd", "space_group": "P-6m2", "lattice_lengths_A": [2.76, 2.76, 4.127], "face": "(10-10)", "cells_in_the_ending": 1, "outer_planes_before_relaxing": "Pd, Li at 0.8 Å, Pd at 2.4 Å", "on_the_relaxed_bare_face": "each element's outermost atom lies at a depth of 0.0 Å for Li and 1.0 Å for Pd", "note": "The lattice lengths are the unstrained crystal's, and the bare levels the strained film's.", "bare_work_function_eV": 3.21}, "fit": "6 cells of LiPd(10-10) on 4 of Ga₂O₃(100), with [1-210] along [021], in 70.6 Å² and 220 atoms; the film is strained by +4.0% and −0.7% in the plane and −0.9% along its normal", "values": {"electron_barrier_eV": 0.45, "hole_barrier_eV": 3.72, "work_of_separation_J_per_m2": 0.89, "shortest_distance_across_A": 1.91, "interface_dipole_eV": -1.21}, "standard_errors": {}, "definitions": {"electron_barrier_eV": "The substrate's conduction edge less the Fermi level.", "hole_barrier_eV": "The Fermi level less the substrate's valence edge.", "work_of_separation_J_per_m2": "The energy to part the interface into two relaxed slabs, with the film still strained.", "shortest_distance_across_A": "The shortest distance between an atom of the substrate and one of the film.", "interface_dipole_eV": "How far joining raises the film's levels against the substrate's, from where a common vacuum level puts them."}, "search": ["the learned potential PET-MAD, with D3's dispersion, relaxed 32 placings, and has a work of separation of 1.35 J/m² for this one", "Ga₂O₃ ends, before relaxing and in one cell of its face, in GaO₂, Ga at 1.0 Å, O₂ at 2.1 Å", "LiPd ends, before relaxing and in one cell of its face, in Pd, Li at 0.8 Å, Pd at 2.4 Å"], "other_endings": [], "bonding": "shortest distance across 1.91 Å (Li–O, the film's atom first); contacts within 1.17 times their covalent radii and 0.7 Å of both atoms' shortest: Li–O 5.7 per nm² at 1.91–1.98 Å, Pd–Ga 4.2 per nm² at 2.55–2.78 Å", "structure": {"cell_A": [[6.079, 5.807, 0.0], [-6.079, 5.807, 0.0], [0.0, 0.0, 48.0]], "symbols": "O O Ga Ga O O Ga Ga O O O O Ga Ga O O Ga Ga O O O O Ga Ga O O Ga Ga O O O O Ga Ga O O Ga Ga O O O O Ga Ga O O Ga Ga O O O O Ga Ga O O Ga Ga O O O O Ga Ga O O Ga Ga O O O O Ga Ga O O Ga Ga O O O O Ga Ga O O Ga Ga O O O O Ga Ga O O Ga Ga O O O O Ga Ga O O Ga Ga O O O O Ga Ga O O Ga Ga O O O O Ga Ga O O Ga Ga O O O O Ga Ga O O Ga Ga O O O O Ga Ga O O Ga Ga O O O O Ga Ga O O Ga Ga O O Li Pd Li Pd Li Pd Li Pd Li Pd Li Pd Li Pd Li Pd Li Pd Li Pd Li Pd Li Pd Li Pd Li Pd Li Pd Li Pd Li Pd Li Pd Li Pd Li Pd Li Pd Li Pd Li Pd Li Pd Li Pd Li Pd Li Pd Li Pd Li Pd Li Pd", "substrate_atoms": 160, "positions_from_the_learned_potential_A": [[-1.52, 7.03, 6.88], [4.56, 4.52, 6.9], [3.04, 5.78, 7.16], [-1.52, 8.67, 7.76], [-3.04, 8.66, 8.82], [-3.04, 5.8, 9.05], [4.56, 5.77, 10.07], [-0.0, 8.76, 10.77], [-1.52, 9.96, 10.91], [-1.52, 7.38, 10.98], [-3.04, 8.56, 12.79], [-0.0, 5.95, 12.88], [-1.52, 7.16, 12.96], [3.04, 4.34, 13.77], [-1.52, 10.11, 14.81], [-1.52, 7.29, 14.89], [-3.04, 7.25, 15.93], [4.56, 4.43, 16.74], [3.04, 5.64, 16.82], [3.04, 3.03, 16.91], [-1.52, 10.01, 18.74], [-1.52, 7.41, 18.82], [-3.04, 8.62, 18.9], [4.56, 5.8, 19.71], [3.04, 5.76, 20.75], [3.04, 2.94, 20.83], [-1.52, 8.71, 21.87], [-0.0, 5.89, 22.68], [-1.52, 7.1, 22.76], [4.56, 4.49, 22.85], [3.05, 5.66, 24.7], [-0.01, 8.87, 24.79], [-1.53, 10.08, 24.82], [-3.02, 7.25, 25.63], [-1.52, 7.23, 26.73], [4.55, 4.38, 26.8], [3.02, 4.34, 27.81], [-1.52, 7.25, 28.67], [-3.08, 8.54, 28.78], [-3.08, 5.95, 28.75], [-4.56, 7.03, 6.88], [1.52, 4.52, 6.9], [-0.0, 5.78, 7.16], [1.52, 2.87, 7.76], [-0.0, 2.85, 8.82], [-0.0, 11.61, 9.05], [1.52, 5.77, 10.07], [3.04, 2.96, 10.77], [1.52, 4.15, 10.91], [1.52, 1.57, 10.98], [0.0, 2.75, 12.79], [-3.04, 5.95, 12.88], [-4.56, 7.16, 12.96], [0.0, 4.34, 13.77], [1.52, 4.3, 14.81], [1.52, 1.48, 14.89], [0.0, 1.44, 15.93], [1.52, 4.43, 16.74], [0.0, 5.64, 16.82], [-0.0, 3.03, 16.91], [1.52, 4.21, 18.74], [1.52, 1.6, 18.82], [0.0, 2.81, 18.9], [1.52, 5.8, 19.71], [-0.0, 5.76, 20.75], [-0.0, 2.94, 20.83], [1.52, 2.9, 21.87], [-3.04, 5.89, 22.68], [-4.56, 7.1, 22.76], [1.52, 4.49, 22.85], [-0.01, 5.66, 24.7], [3.05, 3.06, 24.79], [1.52, 4.26, 24.81], [-0.03, 1.45, 25.63], [-4.56, 7.22, 26.64], [1.52, 4.38, 26.77], [0.02, 4.38, 27.81], [-4.57, 7.23, 28.51], [0.06, 2.75, 28.75], [0.03, 0.09, 28.83], [1.52, 7.03, 6.88], [-4.56, 4.52, 6.9], [-0.0, 11.58, 7.16], [1.52, 8.67, 7.76], [-0.0, 8.66, 8.82], [-0.0, 5.8, 9.05], [-4.56, 5.77, 10.07], [-3.04, 2.96, 10.77], [1.52, 9.96, 10.91], [1.52, 7.38, 10.98], [-0.0, 8.56, 12.79], [3.04, 5.95, 12.88], [1.52, 7.16, 12.96], [0.0, 10.15, 13.77], [1.52, 10.11, 14.81], [1.52, 7.29, 14.89], [-0.0, 7.25, 15.93], [-4.56, 4.43, 16.74], [0.0, 11.45, 16.82], [-0.0, 8.84, 16.91], [1.52, 10.01, 18.74], [1.52, 7.41, 18.82], [0.0, 8.62, 18.9], [-4.56, 5.8, 19.71], [-0.0, 11.56, 20.75], [-0.0, 8.75, 20.83], [1.52, 8.71, 21.87], [3.04, 5.89, 22.68], [1.52, 7.1, 22.76], [-4.56, 4.49, 22.85], [-0.01, 11.46, 24.7], [-3.03, 3.06, 24.79], [1.52, 10.06, 24.8], [-0.02, 7.26, 25.62], [1.52, 7.24, 26.64], [-4.56, 4.38, 26.75], [0.01, 10.16, 27.77], [1.52, 7.28, 28.51], [0.04, 8.56, 28.73], [0.04, 5.96, 28.8], [4.56, 7.03, 6.88], [-1.52, 4.52, 6.9], [-3.04, 5.78, 7.16], [-1.52, 2.87, 7.76], [3.04, 8.66, 8.82], [3.04, 5.8, 9.05], [-1.52, 5.77, 10.07], [-0.0, 2.96, 10.77], [-1.52, 4.15, 10.91], [-1.52, 1.57, 10.98], [3.04, 8.56, 12.79], [-0.0, 0.14, 12.88], [4.56, 7.16, 12.96], [-3.04, 4.34, 13.77], [-1.52, 4.3, 14.81], [-1.52, 1.48, 14.89], [3.04, 7.25, 15.93], [-1.52, 4.43, 16.74], [-3.04, 5.64, 16.82], [-3.04, 3.03, 16.91], [-1.52, 4.21, 18.74], [-1.52, 1.6, 18.82], [3.04, 8.62, 18.9], [-1.52, 5.8, 19.71], [-3.04, 5.76, 20.75], [-3.04, 2.94, 20.83], [-1.52, 2.9, 21.87], [-0.0, 0.08, 22.68], [4.56, 7.1, 22.76], [-1.52, 4.49, 22.85], [-3.03, 5.66, 24.7], [-0.01, 3.06, 24.78], [-1.52, 4.27, 24.82], [3.07, 7.25, 25.63], [4.56, 7.23, 26.75], [-1.51, 4.38, 26.8], [-3.05, 4.36, 27.77], [4.56, 7.25, 28.69], [3.01, 8.6, 28.81], [2.97, 5.95, 28.77], [2.28, 7.45, 41.12], [4.82, 6.97, 40.2], [3.3, 8.43, 38.68], [3.8, 6.01, 37.86], [2.28, 7.46, 36.3], [4.8, 6.98, 35.59], [-2.79, 2.75, 33.81], [3.65, 6.11, 33.34], [-2.27, 3.66, 30.48], [-1.52, 1.46, 31.21], [-0.76, 10.36, 41.12], [1.78, 9.87, 40.2], [0.26, 11.33, 38.68], [0.76, 8.91, 37.86], [-0.76, 10.36, 36.3], [1.77, 9.89, 35.58], [0.13, 11.35, 33.81], [0.69, 8.97, 33.33], [-4.96, 6.74, 31.64], [1.51, 10.13, 31.1], [0.25, 5.52, 41.12], [2.79, 5.03, 40.2], [1.28, 6.5, 38.68], [1.78, 4.07, 37.86], [0.25, 5.53, 36.3], [2.77, 5.01, 35.55], [1.13, 6.49, 33.85], [1.69, 4.16, 33.15], [2.04, 7.69, 31.61], [2.61, 5.37, 30.98], [-2.79, 8.42, 41.12], [-0.25, 7.94, 40.2], [-1.76, 9.4, 38.68], [-1.26, 6.98, 37.86], [-2.79, 8.43, 36.3], [-0.29, 7.95, 35.55], [-1.83, 9.51, 33.24], [-1.35, 7.07, 33.21], [-0.78, 10.85, 30.49], [-0.49, 8.23, 31.01], [-1.77, 3.58, 41.12], [0.76, 3.1, 40.2], [-0.75, 4.56, 38.68], [-0.25, 2.14, 37.86], [-1.77, 3.59, 36.3], [0.76, 3.15, 35.56], [-0.86, 4.63, 33.35], [-0.26, 2.21, 33.36], [0.03, 5.74, 30.76], [0.49, 3.26, 30.98], [-4.81, 6.49, 41.12], [-2.28, 6.0, 40.2], [-3.79, 7.46, 38.68], [-3.29, 5.04, 37.86], [-4.81, 6.49, 36.3], [-2.26, 6.0, 35.54], [-3.76, 7.61, 33.87], [-3.41, 5.16, 33.3], [3.04, 2.91, 30.73], [-2.51, 6.23, 31.01]], "relaxed_positions_A": [[-1.52, 7.03, 6.88], [4.56, 4.52, 6.9], [3.04, 5.78, 7.16], [-1.52, 8.67, 7.76], [-3.04, 8.66, 8.82], [-3.04, 5.8, 9.05], [4.56, 5.77, 10.07], [-0.0, 8.76, 10.77], [-1.52, 9.96, 10.91], [-1.52, 7.38, 10.98], [-3.04, 8.56, 12.79], [0.0, 5.95, 12.88], [-1.52, 7.16, 12.96], [3.04, 4.34, 13.77], [-1.52, 10.11, 14.81], [-1.52, 7.29, 14.89], [-3.04, 7.25, 15.93], [4.56, 4.43, 16.74], [3.04, 5.64, 16.82], [3.04, 3.03, 16.91], [-1.52, 10.01, 18.74], [-1.52, 7.41, 18.82], [-3.04, 8.62, 18.9], [4.56, 5.8, 19.71], [3.04, 5.76, 20.75], [3.04, 2.94, 20.83], [-1.52, 8.71, 21.87], [0.0, 5.89, 22.68], [-1.52, 7.1, 22.76], [4.56, 4.49, 22.85], [3.05, 5.66, 24.67], [-0.01, 8.86, 24.75], [-1.53, 10.07, 24.84], [-3.01, 7.25, 25.65], [-1.52, 7.23, 26.73], [4.54, 4.37, 26.78], [3.02, 4.36, 27.8], [-1.52, 7.25, 28.76], [-3.1, 8.56, 28.77], [-3.1, 5.97, 28.7], [-4.56, 7.03, 6.88], [1.52, 4.52, 6.9], [-0.0, 5.78, 7.16], [1.52, 2.87, 7.76], [-0.0, 2.85, 8.82], [-0.0, 11.61, 9.05], [1.52, 5.77, 10.07], [3.04, 2.96, 10.77], [1.52, 4.15, 10.91], [1.52, 1.57, 10.98], [0.0, 2.75, 12.79], [-3.04, 5.95, 12.88], [-4.56, 7.16, 12.96], [0.0, 4.34, 13.77], [1.52, 4.3, 14.81], [1.52, 1.48, 14.89], [0.0, 1.44, 15.93], [1.52, 4.43, 16.74], [0.0, 5.64, 16.82], [0.0, 3.03, 16.91], [1.52, 4.21, 18.74], [1.52, 1.6, 18.82], [0.0, 2.81, 18.9], [1.52, 5.8, 19.71], [0.0, 5.76, 20.75], [0.0, 2.94, 20.83], [1.52, 2.9, 21.87], [-3.04, 5.89, 22.68], [-4.56, 7.1, 22.76], [1.52, 4.49, 22.85], [-0.01, 5.66, 24.67], [3.05, 3.05, 24.75], [1.52, 4.25, 24.83], [-0.04, 1.45, 25.64], [-4.57, 7.22, 26.62], [1.52, 4.38, 26.74], [0.02, 4.35, 27.8], [-4.57, 7.23, 28.49], [0.06, 2.73, 28.7], [0.03, 0.08, 28.79], [1.52, 7.03, 6.88], [-4.56, 4.52, 6.9], [-0.0, 11.58, 7.16], [1.52, 8.67, 7.76], [-0.0, 8.66, 8.82], [-0.0, 5.8, 9.05], [-4.56, 5.77, 10.07], [-3.04, 2.96, 10.77], [1.52, 9.96, 10.91], [1.52, 7.38, 10.98], [0.0, 8.56, 12.79], [3.04, 5.95, 12.88], [1.52, 7.16, 12.96], [0.0, 10.15, 13.77], [1.52, 10.11, 14.81], [1.52, 7.29, 14.89], [0.0, 7.25, 15.93], [-4.56, 4.43, 16.74], [0.0, 11.45, 16.82], [0.0, 8.84, 16.91], [1.52, 10.01, 18.74], [1.52, 7.41, 18.82], [0.0, 8.62, 18.9], [-4.56, 5.8, 19.71], [0.0, 11.56, 20.75], [0.0, 8.75, 20.83], [1.52, 8.71, 21.87], [3.04, 5.89, 22.68], [1.52, 7.1, 22.76], [-4.56, 4.49, 22.85], [-0.02, 11.47, 24.67], [-3.02, 3.05, 24.75], [1.52, 10.05, 24.81], [-0.03, 7.26, 25.64], [1.53, 7.24, 26.61], [-4.56, 4.38, 26.71], [0.01, 10.15, 27.75], [1.53, 7.28, 28.49], [0.06, 8.54, 28.67], [0.06, 5.94, 28.78], [4.56, 7.03, 6.88], [-1.52, 4.52, 6.9], [-3.04, 5.78, 7.16], [-1.52, 2.87, 7.76], [3.04, 8.66, 8.82], [3.04, 5.8, 9.05], [-1.52, 5.77, 10.07], [-0.0, 2.96, 10.77], [-1.52, 4.15, 10.91], [-1.52, 1.57, 10.98], [3.04, 8.56, 12.79], [0.0, 0.14, 12.88], [4.56, 7.16, 12.96], [-3.04, 4.34, 13.77], [-1.52, 4.3, 14.81], [-1.52, 1.48, 14.89], [3.04, 7.25, 15.93], [-1.52, 4.43, 16.74], [-3.04, 5.64, 16.82], [-3.04, 3.03, 16.91], [-1.52, 4.21, 18.74], [-1.52, 1.6, 18.82], [3.04, 8.62, 18.9], [-1.52, 5.8, 19.71], [-3.04, 5.76, 20.75], [-3.04, 2.94, 20.83], [-1.52, 2.9, 21.87], [0.0, 0.08, 22.68], [4.56, 7.1, 22.76], [-1.52, 4.49, 22.85], [-3.03, 5.66, 24.67], [-0.01, 3.05, 24.74], [-1.52, 4.27, 24.84], [3.08, 7.25, 25.64], [4.56, 7.23, 26.74], [-1.5, 4.38, 26.78], [-3.06, 4.38, 27.75], [4.56, 7.25, 28.76], [3.01, 8.62, 28.77], [2.98, 5.98, 28.72], [2.28, 7.46, 41.32], [4.81, 6.98, 40.4], [3.3, 8.44, 38.88], [3.8, 6.02, 38.07], [2.28, 7.47, 36.5], [4.8, 6.99, 35.75], [-2.78, 2.77, 34.0], [3.64, 6.13, 33.51], [-2.32, 3.61, 30.42], [-1.49, 1.45, 31.32], [-0.76, 10.37, 41.32], [1.77, 9.88, 40.4], [0.26, 11.34, 38.88], [0.76, 8.92, 38.07], [-0.76, 10.37, 36.5], [1.76, 9.9, 35.76], [0.12, 11.35, 33.97], [0.7, 8.96, 33.51], [-4.93, 6.75, 31.77], [1.52, 10.12, 31.27], [0.25, 5.53, 41.32], [2.79, 5.04, 40.4], [1.27, 6.5, 38.88], [1.77, 4.08, 38.07], [0.25, 5.53, 36.5], [2.77, 5.03, 35.74], [1.11, 6.46, 34.06], [1.69, 4.16, 33.33], [2.03, 7.66, 31.77], [2.67, 5.35, 31.14], [-2.79, 8.43, 41.32], [-0.25, 7.95, 40.4], [-1.77, 9.41, 38.88], [-1.27, 6.98, 38.07], [-2.79, 8.44, 36.5], [-0.28, 7.95, 35.74], [-1.84, 9.53, 33.18], [-1.34, 7.08, 33.39], [-0.71, 10.89, 30.44], [-0.5, 8.25, 31.15], [-1.77, 3.59, 41.32], [0.76, 3.11, 40.4], [-0.75, 4.57, 38.88], [-0.25, 2.15, 38.07], [-1.78, 3.6, 36.5], [0.77, 3.14, 35.76], [-0.89, 4.63, 33.19], [-0.26, 2.22, 33.53], [0.07, 5.75, 30.68], [0.45, 3.28, 31.14], [-4.81, 6.5, 41.32], [-2.28, 6.01, 40.4], [-3.79, 7.47, 38.88], [-3.29, 5.05, 38.07], [-4.82, 6.5, 36.5], [-2.26, 6.02, 35.72], [-3.74, 7.63, 34.07], [-3.42, 5.18, 33.48], [3.02, 2.9, 30.67], [-2.47, 6.2, 31.15]], "largest_force_eV_per_A": 0.039}, "notes_on_the_results": {"warnings": ["The joined cell has rearranged, moving an atom of Li in LiPd by 1.5 Å, and another search could end elsewhere.", "Alone, the slab of LiPd has rearranged, moving an atom of Li by 2.2 Å. Its bare levels are that slab's, and the work is measured against it."]}, "run_times": ["structure search with the learned potential PET-MAD and D3 (220 atoms): 705 s on 16 vCPUs (AMD EPYC).", "r²SCAN+rVV10 potentials and edges of a bulk crystal in our DFT code (10 atoms): 6 s on 16 vCPUs (AMD EPYC).", "HSE06 band edges of a bulk crystal in our DFT code (10 atoms): 10 s on 16 vCPUs (AMD EPYC).", "r²SCAN+rVV10 relaxation of a slab in our DFT code, 3 runs (60 to 220 atoms): 83 to 632 s each on 16 vCPUs (AMD EPYC).", "r²SCAN+rVV10 single point of a slab in our DFT code (220 atoms): 307 s on 60 vCPUs (Intel Xeon).", "r²SCAN+rVV10 single point of a slab in our DFT code, 2 runs (60 to 160 atoms): 56 to 213 s each on 16 vCPUs (AMD EPYC)."]}